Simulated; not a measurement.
{"series": "added HF, on a rearranged form of bare β-Si₃N₄(0001)", "what_changes": "the coverage", "about": "These values are gathered from the members' own records, and the series may have further members that aren't given here. A pair of members is compared in the methods that have both. The methods disagree on it if two put it in opposite orders, each by more than any stated margin, and it's otherwise too close to tell if one is within that margin. Signs are counted likewise. A percentage is null where the mean size is within the margin. Agreement between methods doesn't show that they're right.", "quantities": [{"quantity": "the mean energy of HF(g) → HF(surface, split or whole), in eV", "methods_and_checks": ["r²SCAN+rVV10, on the lowest structures that a search on learned potentials and DFT's relaxations found. A mean or a change counts from the starting surface. RPBE, rev-vdW-DF2 and HSE06 are single points on the r²SCAN+rVV10 structures and lattice, and of those only rev-vdW-DF2 has dispersion. The cell keeps the untreated lattice, so a modified layer can be strained. Energies have no zero-point, thermal or spin–orbit terms, and none is a barrier. These values haven't been checked against measurements. The starting surface is a rearranged form, which a search with nothing added found below the surface as it was first made."], "members": [{"member": "0.7 per nm², or 1/3 for each (1×1) cell of the unreconstructed face", "note": "The added atoms lie on the surface, and break none of its back bonds. Still whole: 0 of the 1 HF.", "r²SCAN+rVV10": -4.32, "RPBE": -3.62, "rev-vdW-DF2": -3.98, "HSE06": -4.13}, {"member": "1.3 per nm², or 2/3 for each (1×1) cell of the unreconstructed face", "note": "The added atoms lie on the surface, and break none of its back bonds. Still whole: 0 of the 2 HF.", "r²SCAN+rVV10": -4.34, "RPBE": -3.64, "rev-vdW-DF2": -3.99, "HSE06": -4.14}, {"member": "2.7 per nm², or 4/3 for each (1×1) cell of the unreconstructed face", "note": "Back bonds broken in the cell: 2. Added atoms that lie beneath a neighbour, other than H on N, O or a halogen: 0. Atoms other than H, N, O, S and halogens that lie over 1.2 Å from the starting places that they best match: 1 Si (up to 1.5 Å). Still whole: 0 of the 4 HF. New bonds among the surface's own atoms: 1 Si–N.", "r²SCAN+rVV10": -4.17, "RPBE": -3.48, "rev-vdW-DF2": -3.8, "HSE06": -4.0}, {"member": "4.7 per nm², or 7/3 for each (1×1) cell of the unreconstructed face", "note": "Back bonds broken in the cell: 9. Added atoms that lie beneath a neighbour, other than H on N, O or a halogen: 0. Atoms other than H, N, O, S and halogens that lie over 1.2 Å from the starting places that they best match: 3 Si (up to 2.2 Å). Still whole: 0 of the 7 HF. New bonds among the surface's own atoms: 3 Si–N. These changes count from the rearranged start. Of the back bonds of the surface as it was first made it breaks fewer (none), so some may only undo that rearrangement.", "r²SCAN+rVV10": -4.14, "RPBE": -3.3, "rev-vdW-DF2": -3.75, "HSE06": -3.87}, {"member": "6.0 per nm², or 3 for each (1×1) cell of the unreconstructed face", "note": "Back bonds broken in the cell: 9. Added atoms that lie beneath a neighbour, other than H on N, O or a halogen: 0. Atoms other than H, N, O, S and halogens that lie over 1.2 Å from the starting places that they best match: 3 Si (up to 2.2 Å). Still whole: 0 of the 9 HF. New bonds among the surface's own atoms: 3 Si–N. These changes count from the rearranged start. Of the back bonds of the surface as it was first made it breaks fewer (none), so some may only undo that rearrangement.", "r²SCAN+rVV10": -4.21, "RPBE": -3.37, "rev-vdW-DF2": -3.82, "HSE06": -3.94}, {"member": "9.3 per nm², or 14/3 for each (1×1) cell of the unreconstructed face", "note": "Back bonds broken in the cell: 13. Added atoms that lie beneath a neighbour, other than H on N, O or a halogen: 1. Atoms other than H, N, O, S and halogens that lie over 1.2 Å from the starting places that they best match: 4 Si (up to 4.4 Å; 2 lifted by over 1.5 Å, and at most 2.7). Still whole: 0 of the 14 HF. New bonds among the surface's own atoms: 3 Si–N. These changes count from the rearranged start. Of the back bonds of the surface as it was first made it breaks fewer (6), so some may only undo that rearrangement. Formed, and still on the surface: 1 NH₃ (1 bonded to an atom of the surface).", "r²SCAN+rVV10": -3.09, "RPBE": -2.43, "rev-vdW-DF2": -2.79, "HSE06": -2.85}], "agreement": {"margin": 0.03, "all methods": {"on_each_member's_sign": {"agree": 6, "disagree": 0}, "on_each_pair's_order": {"agree": 12, "disagree": 1, "too_close_to_tell": 2}}, "RPBE against r²SCAN+rVV10": {"on_each_member's_sign": {"agree": 6, "disagree": 0}, "on_each_pair's_order": {"agree": 12, "disagree": 1, "too_close_to_tell": 2}, "mean_difference": 0.738, "mean_absolute_difference_as_percent_of_the_mean_size": 18.3, "mean_absolute_difference_in_changes_between_members_as_percent_of_their_mean_size": 19.8}, "rev-vdW-DF2 against r²SCAN+rVV10": {"on_each_member's_sign": {"agree": 6, "disagree": 0}, "on_each_pair's_order": {"agree": 12, "disagree": 0, "too_close_to_tell": 3}, "mean_difference": 0.357, "mean_absolute_difference_as_percent_of_the_mean_size": 8.8, "mean_absolute_difference_in_changes_between_members_as_percent_of_their_mean_size": 9.1}, "HSE06 against r²SCAN+rVV10": {"on_each_member's_sign": {"agree": 6, "disagree": 0}, "on_each_pair's_order": {"agree": 12, "disagree": 1, "too_close_to_tell": 2}, "mean_difference": 0.223, "mean_absolute_difference_as_percent_of_the_mean_size": 5.5, "mean_absolute_difference_in_changes_between_members_as_percent_of_their_mean_size": 11.4}}}, {"quantity": "the rise of the vacuum level over the slab's inside, in eV", "methods_and_checks": [{"for": ["0.7 per nm², or 1/3 for each (1×1) cell of the unreconstructed face", "1.3 per nm², or 2/3 for each (1×1) cell of the unreconstructed face"], "about": "r²SCAN+rVV10, on the lowest structures that a search on learned potentials and DFT's relaxations found. A mean or a change counts from the starting surface. RPBE, rev-vdW-DF2 and HSE06 are single points on the r²SCAN+rVV10 structures and lattice, and of those only rev-vdW-DF2 has dispersion. The cell keeps the untreated lattice, so a modified layer can be strained. Energies have no zero-point, thermal or spin–orbit terms, and none is a barrier. These values haven't been checked against measurements. The starting surface is a rearranged form, which a search with nothing added found below the surface as it was first made."}, {"for": ["2.7 per nm², or 4/3 for each (1×1) cell of the unreconstructed face", "4.7 per nm², or 7/3 for each (1×1) cell of the unreconstructed face", "6.0 per nm², or 3 for each (1×1) cell of the unreconstructed face", "9.3 per nm², or 14/3 for each (1×1) cell of the unreconstructed face"], "about": "r²SCAN+rVV10, on the lowest structures that a search on learned potentials and DFT's relaxations found. A mean or a change counts from the starting surface. RPBE, rev-vdW-DF2 and HSE06 are single points on the r²SCAN+rVV10 structures and lattice, and of those only rev-vdW-DF2 has dispersion. The cell keeps the untreated lattice, so a modified layer can be strained. Energies have no zero-point, thermal or spin–orbit terms, and none is a barrier. These values haven't been checked against measurements. The starting surface is a rearranged form, which a search with nothing added found below the surface as it was first made. A rebuilt layer's shift of levels depends on the structure that its search ended in, which all the methods share. In 76 such layers a second search moved it by a mean 22% (0.24 eV) in r²SCAN+rVV10, and by up to 2 eV, with a change of sign. It moved 78 plain overlayers' shifts by a mean 4%, and seven of those by 0.05 to 0.5 eV."}], "members": [{"member": "0.7 per nm², or 1/3 for each (1×1) cell of the unreconstructed face", "r²SCAN+rVV10": -0.2, "RPBE": -0.19, "rev-vdW-DF2": -0.19, "HSE06": -0.19}, {"member": "1.3 per nm², or 2/3 for each (1×1) cell of the unreconstructed face", "r²SCAN+rVV10": -0.39, "RPBE": -0.38, "rev-vdW-DF2": -0.38, "HSE06": -0.38}, {"member": "2.7 per nm², or 4/3 for each (1×1) cell of the unreconstructed face", "r²SCAN+rVV10": -0.45, "RPBE": -0.44, "rev-vdW-DF2": -0.45, "HSE06": -0.42}, {"member": "4.7 per nm², or 7/3 for each (1×1) cell of the unreconstructed face", "r²SCAN+rVV10": -0.25, "RPBE": -0.24, "rev-vdW-DF2": -0.27, "HSE06": -0.21}, {"member": "6.0 per nm², or 3 for each (1×1) cell of the unreconstructed face", "r²SCAN+rVV10": -0.32, "RPBE": -0.3, "rev-vdW-DF2": -0.34, "HSE06": -0.26}, {"member": "9.3 per nm², or 14/3 for each (1×1) cell of the unreconstructed face", "r²SCAN+rVV10": -0.93, "RPBE": -0.9, "rev-vdW-DF2": -0.94, "HSE06": -0.87}], "agreement": {"margin": 0.03, "all methods": {"on_each_member's_sign": {"agree": 6, "disagree": 0}, "on_each_pair's_order": {"agree": 14, "disagree": 0, "too_close_to_tell": 1}}, "RPBE against r²SCAN+rVV10": {"on_each_member's_sign": {"agree": 6, "disagree": 0}, "on_each_pair's_order": {"agree": 15, "disagree": 0}, "mean_difference": 0.015, "mean_absolute_difference_as_percent_of_the_mean_size": 3.5, "mean_absolute_difference_in_changes_between_members_as_percent_of_their_mean_size": 3.0}, "rev-vdW-DF2 against r²SCAN+rVV10": {"on_each_member's_sign": {"agree": 6, "disagree": 0}, "on_each_pair's_order": {"agree": 15, "disagree": 0}, "mean_difference": -0.005, "mean_absolute_difference_as_percent_of_the_mean_size": 2.8, "mean_absolute_difference_in_changes_between_members_as_percent_of_their_mean_size": 5.8}, "HSE06 against r²SCAN+rVV10": {"on_each_member's_sign": {"agree": 6, "disagree": 0}, "on_each_pair's_order": {"agree": 14, "disagree": 0, "too_close_to_tell": 1}, "mean_difference": 0.035, "mean_absolute_difference_as_percent_of_the_mean_size": 8.3, "mean_absolute_difference_in_changes_between_members_as_percent_of_their_mean_size": 9.5}}}, {"quantity": "the mean energy of HF(g) → HF(surface, split or whole), with the RPA, in eV", "methods_and_checks": ["r²SCAN+rVV10, as for the other mean energy. The RPA is exact exchange and the random-phase approximation's correlation on PBEsol's orbitals, in the DFT code, as single points without spin on the r²SCAN+rVV10 structures, and rSE adds renormalised single excitations. The slabs have one shifted k-point, or 2×2 where that needed a large correction, and 10 Å or more of vacuum, and the response a cutoff of 200 eV, with the DFT code's own corrections for the mesh and that cutoff. A 2×2 mesh moved three such energies by at most 2%, and six with large corrections by 1 to 22% (about 0.02 eV at most). 400 eV moved three on Si(100) by about 1%. These values haven't been checked against measurements."], "members": [{"member": "0.7 per nm², or 1/3 for each (1×1) cell of the unreconstructed face", "r²SCAN+rVV10": -4.32, "RPA": -4.12, "RPA+rSE": -4.14}, {"member": "1.3 per nm², or 2/3 for each (1×1) cell of the unreconstructed face", "r²SCAN+rVV10": -4.34, "RPA": -4.14, "RPA+rSE": -4.15}, {"member": "2.7 per nm², or 4/3 for each (1×1) cell of the unreconstructed face", "r²SCAN+rVV10": -4.17, "RPA": -3.98, "RPA+rSE": -3.97}, {"member": "4.7 per nm², or 7/3 for each (1×1) cell of the unreconstructed face", "r²SCAN+rVV10": -4.14, "RPA": -3.94, "RPA+rSE": -3.96}, {"member": "6.0 per nm², or 3 for each (1×1) cell of the unreconstructed face", "r²SCAN+rVV10": -4.21, "RPA": -4.0, "RPA+rSE": -4.02}, {"member": "9.3 per nm², or 14/3 for each (1×1) cell of the unreconstructed face", "r²SCAN+rVV10": -3.09, "RPA": -2.9, "RPA+rSE": -2.96}], "agreement": {"margin": 0.03, "all methods": {"on_each_member's_sign": {"agree": 6, "disagree": 0}, "on_each_pair's_order": {"agree": 12, "disagree": 0, "too_close_to_tell": 3}}, "RPA against r²SCAN+rVV10": {"on_each_member's_sign": {"agree": 6, "disagree": 0}, "on_each_pair's_order": {"agree": 12, "disagree": 0, "too_close_to_tell": 3}, "mean_difference": 0.198, "mean_absolute_difference_as_percent_of_the_mean_size": 4.9, "mean_absolute_difference_in_changes_between_members_as_percent_of_their_mean_size": 1.9}, "RPA+rSE against r²SCAN+rVV10": {"on_each_member's_sign": {"agree": 6, "disagree": 0}, "on_each_pair's_order": {"agree": 13, "disagree": 0, "too_close_to_tell": 2}, "mean_difference": 0.178, "mean_absolute_difference_as_percent_of_the_mean_size": 4.4, "mean_absolute_difference_in_changes_between_members_as_percent_of_their_mean_size": 5.7}}}, {"quantity": "the energy to take off NH₃(g), in eV", "methods_and_checks": ["r²SCAN+rVV10. Each value is one local removal from the lowest structure that a search found, with ligands from within 5 Å. What stays behind was only relaxed, so a value is an upper bound, and can jump by several eV between members with the atom that was within reach and how well its hole heals. All the methods share those structures, so their agreement doesn't make such a jump a trend in etching. None has been checked against a measurement. RPBE, rev-vdW-DF2 and HSE06 are single points on the r²SCAN+rVV10 structures and lattice, and of those only rev-vdW-DF2 has dispersion. The cell keeps the untreated lattice, so a modified layer can be strained. Energies have no zero-point, thermal or spin–orbit terms, and none is a barrier."], "members": [{"member": "2.7 per nm², or 4/3 for each (1×1) cell of the unreconstructed face", "note": "Bonds cut: 3 Si–N and 3 N–H. It had none of its 3 ligands, and took 3 from other atoms.", "r²SCAN+rVV10": 9.84, "RPBE": 8.64, "rev-vdW-DF2": 9.39, "HSE06": 9.92}, {"member": "4.7 per nm², or 7/3 for each (1×1) cell of the unreconstructed face", "note": "Bonds cut: 3 Si–N and 3 N–H. It had none of its 3 ligands, and took 3 from other atoms.", "r²SCAN+rVV10": 6.2, "RPBE": 4.63, "rev-vdW-DF2": 5.45, "HSE06": 5.88}, {"member": "6.0 per nm², or 3 for each (1×1) cell of the unreconstructed face", "note": "Bonds cut: 3 N–H and 3 Si–N. It had none of its 3 ligands, and took 3 from other atoms.", "r²SCAN+rVV10": 6.07, "RPBE": 4.43, "rev-vdW-DF2": 5.3, "HSE06": 5.73}, {"member": "9.3 per nm², or 14/3 for each (1×1) cell of the unreconstructed face", "note": "Bonds cut: 1 Si–N. It had 3 of its 3 ligands already.", "r²SCAN+rVV10": 0.51, "RPBE": 0.02, "rev-vdW-DF2": 0.43, "HSE06": 0.3}], "agreement": {"margin": 0.03, "all methods": {"on_each_member's_sign": {"agree": 3, "disagree": 0, "too_close_to_tell": 1}, "on_each_pair's_order": {"agree": 6, "disagree": 0}}, "RPBE against r²SCAN+rVV10": {"on_each_member's_sign": {"agree": 3, "disagree": 0, "too_close_to_tell": 1}, "on_each_pair's_order": {"agree": 6, "disagree": 0}, "mean_difference": -1.23, "mean_absolute_difference_as_percent_of_the_mean_size": 21.7, "mean_absolute_difference_in_changes_between_members_as_percent_of_their_mean_size": 13.6}, "rev-vdW-DF2 against r²SCAN+rVV10": {"on_each_member's_sign": {"agree": 4, "disagree": 0}, "on_each_pair's_order": {"agree": 6, "disagree": 0}, "mean_difference": -0.512, "mean_absolute_difference_as_percent_of_the_mean_size": 9.1, "mean_absolute_difference_in_changes_between_members_as_percent_of_their_mean_size": 8.4}, "HSE06 against r²SCAN+rVV10": {"on_each_member's_sign": {"agree": 4, "disagree": 0}, "on_each_pair's_order": {"agree": 6, "disagree": 0}, "mean_difference": -0.198, "mean_absolute_difference_as_percent_of_the_mean_size": 4.2, "mean_absolute_difference_in_changes_between_members_as_percent_of_their_mean_size": 4.9}}}, {"quantity": "the energy to take off SiF₄(g), in eV", "methods_and_checks": ["r²SCAN+rVV10. Each value is one local removal from the lowest structure that a search found, with ligands from within 5 Å. What stays behind was only relaxed, so a value is an upper bound, and can jump by several eV between members with the atom that was within reach and how well its hole heals. All the methods share those structures, so their agreement doesn't make such a jump a trend in etching. None has been checked against a measurement. RPBE, rev-vdW-DF2 and HSE06 are single points on the r²SCAN+rVV10 structures and lattice, and of those only rev-vdW-DF2 has dispersion. The cell keeps the untreated lattice, so a modified layer can be strained. Energies have no zero-point, thermal or spin–orbit terms, and none is a barrier."], "members": [{"member": "4.7 per nm², or 7/3 for each (1×1) cell of the unreconstructed face", "note": "Bonds cut: 3 Si–N and 3 Si–F. It had 1 of its 4 ligands, and took 3 from other atoms.", "r²SCAN+rVV10": 9.45, "RPBE": 7.21, "rev-vdW-DF2": 8.65, "HSE06": 8.83}, {"member": "6.0 per nm², or 3 for each (1×1) cell of the unreconstructed face", "note": "Bonds cut: 3 Si–N and 3 Si–F. It had 1 of its 4 ligands, and took 3 from other atoms.", "r²SCAN+rVV10": 8.9, "RPBE": 6.67, "rev-vdW-DF2": 8.1, "HSE06": 8.25}, {"member": "9.3 per nm², or 14/3 for each (1×1) cell of the unreconstructed face", "note": "Bonds cut: 2 Si–N and 1 Si–F. It had 3 of its 4 ligands, and took 1 from other atoms.", "r²SCAN+rVV10": 2.2, "RPBE": 1.48, "rev-vdW-DF2": 1.95, "HSE06": 1.8}], "agreement": {"margin": 0.03, "all methods": {"on_each_member's_sign": {"agree": 3, "disagree": 0}, "on_each_pair's_order": {"agree": 3, "disagree": 0}}, "RPBE against r²SCAN+rVV10": {"on_each_member's_sign": {"agree": 3, "disagree": 0}, "on_each_pair's_order": {"agree": 3, "disagree": 0}, "mean_difference": -1.73, "mean_absolute_difference_as_percent_of_the_mean_size": 25.3, "mean_absolute_difference_in_changes_between_members_as_percent_of_their_mean_size": 21.0}, "rev-vdW-DF2 against r²SCAN+rVV10": {"on_each_member's_sign": {"agree": 3, "disagree": 0}, "on_each_pair's_order": {"agree": 3, "disagree": 0}, "mean_difference": -0.617, "mean_absolute_difference_as_percent_of_the_mean_size": 9.0, "mean_absolute_difference_in_changes_between_members_as_percent_of_their_mean_size": 7.6}, "HSE06 against r²SCAN+rVV10": {"on_each_member's_sign": {"agree": 3, "disagree": 0}, "on_each_pair's_order": {"agree": 3, "disagree": 0}, "mean_difference": -0.557, "mean_absolute_difference_as_percent_of_the_mean_size": 8.1, "mean_absolute_difference_in_changes_between_members_as_percent_of_their_mean_size": 3.4}}}]}